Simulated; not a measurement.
{"formula": "BaAl2SiS6", "space_group": "P1", "property": "surface energy and band edges", "of": {"face": "(0 1 0)", "terminations": ["S, with Al at 0.75 Å beneath it as cut", "S, with Ba at 0.71 Å beneath it as cut"]}, "method": {"name": "r²SCAN on a slab", "program": "dft"}, "notes": ["The cut breaks 10.5 Ba–S (3.47 to 3.77 Å) and 2.6 Al–S (2.29 Å) bonds per nm², for the two new faces together.", "The slab's two sides differ, so its energy and stress are their means, and any pair of numbers is in the order of the terminations.", "The slab is bare and stoichiometric. A learned potential (PET-OMat) chose its cut.", "The remaining notes are on the crystal's structure and ground state.", "The gap in r²SCAN is typically 20 to 30% too narrow, by our tests."], "caution": "Some of these results are doubtful; see the notes after them.", "values": {"mean_surface_energy_J_per_m2": null, "ionisation_energy_eV": null, "electron_affinity_eV": null}, "structure": {"cell": {"a": 6.157, "b": 6.241, "c": 6.398, "alpha": 99.28, "beta": 103.82, "gamma": 98.17}, "sites": [["Ba", "1a", 0, 0, 0], ["Al", "1a", 0.5247, 0.3865, 0.8238], ["Al", "1a", 0.7869, 0.5255, 0.4163], ["Si", "1a", 0.3699, 0.8133, 0.556], ["S", "1a", 0.1092, 0.5936, 0.2998], ["S", "1a", 0.2458, 0.1172, 0.5817], ["S", "1a", 0.4219, 0.7231, 0.8681], ["S", "1a", 0.5653, 0.2629, 0.1372], ["S", "1a", 0.6788, 0.858, 0.4637], ["S", "1a", 0.8582, 0.4332, 0.7454]], "relaxed_in": "r²SCAN", "starting_structure": "a guess, made by putting other elements into another crystal's structure, and relaxing or resizing it with learned potentials", "slab": {"atoms": 40, "thickness_A": 24.2, "surface_cell": {"a": 6.16, "b": 6.4, "gamma": 76.2}}}, "ground_state": {"method": "r²SCAN", "program": "dft", "energy_above_hull_meV_per_atom": 0, "magnetic_order": "none"}, "notes_on_the_results": {"notes": ["Those differ slightly, which adds to the error of any difference between the runs, and can by itself fail a check.", "As cut, the slab has an electric field inside, from a polar cut or from charge that passes between its sides, and it wasn't relaxed. Another termination of this face needn't have one. Such a field tilts a slab's levels, and makes its energy depend on its thickness. So its figures are unreliable, and none is given as a value."], "on_the_method": {"known_error": "None applies, since it gives no value."}}, "run_times": {"this_property": ["The learned potential PET-OMat, first guess at the structure, which DFT may not use (10 atoms): 10 s on 4 vCPUs (AMD EPYC).", "The learned potential PET-OMat, screening and relaxations of candidate slabs, 6 runs (at most 128 atoms): from 73 s (1 face) to 7.0 min (20 faces) on 16 vCPUs (AMD EPYC), summing to 16 min.", "r²SCAN single point, 14 runs: from 23 s (50 atoms, 12 k-points, cell with vacuum) to 2.2 min (60 atoms, 45 k-points, cell with vacuum) on 16 vCPUs, summing to 12 min.", "r²SCAN single point, 6 runs (10 atoms): from 9 s (4×4×4 k-mesh) to 12 s (84 k-points) on 4 vCPUs (AMD EPYC), summing to 61 s.", "r²SCAN single point, 2 runs (40 atoms, cell with vacuum): 82 s (16 k-points) and 3.6 min (81 k-points) on 16 vCPUs (AMD EPYC).", "r²SCAN single point with band energies, 2 runs (10 atoms, bands at 1 k-point): 6 s (3×3×3 k-mesh) and 7 s (36 k-points) on 4 vCPUs (AMD EPYC).", "HSE06 single point with band energies (10 atoms, 3×3×3 k-mesh, bands at 4 k-points): 13 s on 16 vCPUs (AMD EPYC).", "Together these used 9.0 vCPU-hours.", "These runs were for 6 cuts of its faces together."]}}